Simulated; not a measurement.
{"series": "The ideal strength of wurtzite GaN in tension along [0 0 0 1], with a guest on 1 of 4 Ga sites", "what_changes": "the guest", "about": "These values are gathered from the members' own records, and the series may have further members that aren't given here. A pair of members is compared in the methods that have both. The methods disagree on it if two put it in opposite orders, each by more than any stated margin, and it's otherwise too close to tell if one is within that margin. Signs are counted likewise. A percentage is null where the mean size is within the margin. Agreement between methods doesn't show that they're right.", "quantities": [{"quantity": "the peak stress, in GPa", "methods_and_checks": ["The ideal strength is the first peak of the true stress against the engineering strain, along a path that keeps the cell's periodicity and the symmetry that the load leaves. It is an upper bound for a crystal with no defects, and real ones usually fail far below it. But where a guest's first peak comes at under 65% of the strain of the pure host's, its path is followed on, and a clearly higher peak is given in its place, unless the cell keeps a strain of over 5% along the load, or a change in energy of over 0.2 eV, once it's unloaded from there. Each functional followed its own path in VASP 6.6.1 (a patched build), but any value of HSE06's is an estimate from a single point. Earlier instabilities were tested only in the pure host. Values of this sort haven't been checked against measurements."], "members": [{"member": "Al", "r2SCAN": 36.4, "PBEsol": 35.3, "RPBE": 28.1, "HSE06": 36.7}, {"member": "Sc", "note": "With no load, the cell is 0.16 eV lower if the guests' whole plane slides onto other sites, past a barrier. That is no longer wurtzite, and wasn't followed.", "r2SCAN": 30.5, "PBEsol": 29.7, "RPBE": 23.6, "HSE06": 30.9}, {"member": "In", "r2SCAN": 32.0, "PBEsol": 31.1, "RPBE": 24.2, "HSE06": 33.0}], "agreement": {"margin": 0.2, "all methods": {"on_each_member's_sign": {"agree": 3, "disagree": 0}, "on_each_pair's_order": {"agree": 3, "disagree": 0}}, "PBEsol against r2SCAN": {"on_each_member's_sign": {"agree": 3, "disagree": 0}, "on_each_pair's_order": {"agree": 3, "disagree": 0}, "mean_difference": -0.933, "mean_absolute_difference_as_percent_of_the_mean_size": 2.8, "mean_absolute_difference_in_changes_between_members_as_percent_of_their_mean_size": 5.1}, "RPBE against r2SCAN": {"on_each_member's_sign": {"agree": 3, "disagree": 0}, "on_each_pair's_order": {"agree": 3, "disagree": 0}, "mean_difference": -7.67, "mean_absolute_difference_as_percent_of_the_mean_size": 23.3, "mean_absolute_difference_in_changes_between_members_as_percent_of_their_mean_size": 23.7}, "HSE06 against r2SCAN": {"on_each_member's_sign": {"agree": 3, "disagree": 0}, "on_each_pair's_order": {"agree": 3, "disagree": 0}, "mean_difference": 0.567, "mean_absolute_difference_as_percent_of_the_mean_size": 1.7, "mean_absolute_difference_in_changes_between_members_as_percent_of_their_mean_size": 11.9}}}, {"quantity": "the peak stress's change from the pure host's, in per cent", "methods_and_checks": ["The ideal strength is the first peak of the true stress against the engineering strain, along a path that keeps the cell's periodicity and the symmetry that the load leaves. It is an upper bound for a crystal with no defects, and real ones usually fail far below it. But where a guest's first peak comes at under 65% of the strain of the pure host's, its path is followed on, and a clearly higher peak is given in its place, unless the cell keeps a strain of over 5% along the load, or a change in energy of over 0.2 eV, once it's unloaded from there. Each functional followed its own path in VASP 6.6.1 (a patched build), but any value of HSE06's is an estimate from a single point. Earlier instabilities were tested only in the pure host. Values of this sort haven't been checked against measurements."], "members": [{"member": "Al", "r2SCAN": 5.2, "PBEsol": 5.0, "RPBE": 7.6}, {"member": "Sc", "note": "With no load, the cell is 0.16 eV lower if the guests' whole plane slides onto other sites, past a barrier. That is no longer wurtzite, and wasn't followed.", "r2SCAN": -11.8, "PBEsol": -11.5, "RPBE": -9.8}, {"member": "In", "r2SCAN": -7.5, "PBEsol": -7.3, "RPBE": -7.4}], "agreement": {"margin": 2.0, "all methods": {"on_each_member's_sign": {"agree": 3, "disagree": 0}, "on_each_pair's_order": {"agree": 3, "disagree": 0}}, "PBEsol against r2SCAN": {"on_each_member's_sign": {"agree": 3, "disagree": 0}, "on_each_pair's_order": {"agree": 3, "disagree": 0}, "mean_difference": 0.1, "mean_absolute_difference_as_percent_of_the_mean_size": 2.9, "mean_absolute_difference_in_changes_between_members_as_percent_of_their_mean_size": 2.9}, "RPBE against r2SCAN": {"on_each_member's_sign": {"agree": 3, "disagree": 0}, "on_each_pair's_order": {"agree": 3, "disagree": 0}, "mean_difference": 1.5, "mean_absolute_difference_as_percent_of_the_mean_size": 18.4, "mean_absolute_difference_in_changes_between_members_as_percent_of_their_mean_size": 13.5}}}]}